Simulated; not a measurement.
{"material": "Fm-3m CrN(100) on F-43m LiAlSi(100)", "family": "junctions of semiconductors and insulators", "design": {"substrate": "LiAlSi", "film": "CrN", "fit": 1}, "method": "One abrupt interface between two stoichiometric slabs in vacuum, at 0 K, with the film strained to the substrate. Indices are on the axes of each space group's standard setting. Each crystal was relaxed beforehand in r²SCAN+rVV10 in VASP. The learned potential PET-MAD ranked its faces and endings, and with D3 chose the arrangement, and but for magnetic metals and some other magnets set the film's thinning and inner displacements and each slab's far face, which DFT holds as they are. r²SCAN+rVV10 in our DFT code (PAW, 480 eV, dipole correction) relaxed up to 6 Å on each side of the interface, and the same atoms of each slab alone, for up to three pairs of endings. The values are those of the pair with the highest work of separation less the cost of its two cuts, which is the potential's less what the bare slabs gain in DFT. Band edges are those of the unstrained bulk crystals in HSE06, plus any spin–orbit shift from r²SCAN in VASP, lined up by the atoms' potentials in each slab's middle, and followed to the interface along any field there.", "check_against_measurements": {"summary": "The valence offsets were compared with published measurements on 103 pairs, whatever face was measured, and the conduction offsets on 40, many of them derived from measured gaps. They were 0.91 and 0.93 eV off (root mean square). Half of the valence offsets were within 0.38 eV, but 19 missed by over 1 eV, and the worst by 3.9 eV. Sorted afterwards, those with a face that is said to be made neutral by a partly filled plane, or with a warning of a field, did no better than predicting no change, and those with a gap of over 6 eV were about 1.2 eV off. The work and the dipole are unchecked. About a fifth of the library was added after this comparison: most of its magnets, ordered alloys and semimetals, every crystal of over 24 atoms, and those with Pr, Nd or a noble gas.", "properties": {"valence offset": {"bar": "missed, with a mean error in a change of 0.92 eV, against a bar of 0.35 and 1.76 for predicting no change", "least_change_taken_as_resolved": "0.95 eV"}, "conduction offset": {"bar": "missed, with a mean error in a change of 0.70 eV, against a bar of 0.35 and 1.42 for predicting no change", "least_change_taken_as_resolved": "0.95 eV"}}}, "known_limit": "Our DFT code often warns that a k-mesh, which is shifted off Γ, lacks the crystal's symmetry. For 107 bulk crystals with that warning, the HSE06 gaps were within 0.1 eV of VASP's. Its effect on the slabs is untested.", "warnings": ["Real CrN has another antiferromagnetic order than this one.", "HSE06 can miss a magnet's gap by over 1 eV. It makes those of iron(III)'s and chromium(III)'s oxides too wide, and those of manganese(II)'s compounds too narrow.", "Nothing tests how far the two crystals would react in time, or whether this interface could be grown. Other faces, endings or oxygen contents can give very different values."], "caution": "Some of these results are doubtful; see the notes after them.", "substrate": {"formula": "LiAlSi", "space_group": "F-43m", "lattice_lengths_A": [5.909, 5.909, 5.909], "face": "(100)", "cells_in_the_ending": 2, "outer_planes_before_relaxing": "LiAl, Si₂ at 1.5 Å, Li₂Al₂ at 3.0 Å", "on_the_relaxed_bare_face": "each element's outermost atom lies at a depth of 0.0 Å for Li, 0.2 Å for Al and 0.6 Å for Si", "hse06_gap_eV": 0.46, "r2scan_rvv10_gap_without_spin_orbit_coupling_eV": 0.27, "spin_orbit_coupling_included": false, "bare_ionisation_energy_eV": 4.14, "bare_electron_affinity_eV": 3.68}, "film": {"formula": "CrN", "space_group": "Fm-3m", "lattice_lengths_A": [4.15, 4.15, 4.15], "face": "(100)", "cells_in_the_ending": 1, "outer_planes_before_relaxing": "Cr₂N₂, Cr₂N₂ at 2.1 Å", "on_the_relaxed_bare_face": "each element's outermost atom lies at a depth of 0.0 Å for N and 0.1 Å for Cr", "space_group_note": "The group is that without the spins. The cell was relaxed in a magnetic order of lower symmetry.", "note": "The lattice lengths are the unstrained crystal's, and the bare levels the strained film's.", "hse06_gap_eV": 1.62, "r2scan_rvv10_gap_without_spin_orbit_coupling_eV": 0.29, "spin_orbit_coupling_included": false, "bare_ionisation_energy_eV": 4.96, "bare_electron_affinity_eV": 3.34}, "fit": "2 cells of CrN(100) on 2 of LiAlSi(100), with [01-1] along [001], in 34.9 Å² and 136 atoms; the film is strained by +2.5% and −1.0% in the plane and −0.8% along its normal", "values": {"valence_offset_eV": -1.13, "conduction_offset_eV": 0.03, "work_of_separation_J_per_m2": 1.81, "shortest_distance_across_A": 1.86, "interface_dipole_eV": -0.31, "alignment": "between types I and II, as the two conduction edges are nearly level"}, "standard_errors": {"valence_offset_eV": 0.2, "conduction_offset_eV": 0.2, "interface_dipole_eV": 0.2}, "definitions": {"valence_offset_eV": "The film's valence edge less the substrate's.", "conduction_offset_eV": "The film's conduction edge less the substrate's.", "work_of_separation_J_per_m2": "The energy to part the interface into two relaxed slabs, with the film still strained.", "shortest_distance_across_A": "The shortest distance between an atom of the substrate and one of the film.", "interface_dipole_eV": "How far joining raises the film's levels against the substrate's, from where a common vacuum level puts them.", "standard_errors": "Rough allowances for tied endings, a field in a slab, charge in r²SCAN's bands or a semimetal's gap on the k-mesh. They aren't statistical, and leave out the method's own error."}, "search": ["the learned potential PET-MAD, with D3's dispersion, relaxed 30 placings of 2 pairs of endings, and has a work of separation of 1.48 J/m² for this one", "LiAlSi(100) is made neutral by a partly filled outer plane, and ends, before relaxing and in 2 cells of its face, in LiAl, Si₂ at 1.5 Å, Li₂Al₂ at 3.0 Å", "CrN ends, before relaxing and in one cell of its face, in Cr₂N₂, Cr₂N₂ at 2.1 Å", "the potential has no spin, and was given Al in place of Cr", "in the search, magnetic CrN kept its bulk's structure throughout"], "other_endings": ["in the same DFT with LiAlSi ending in Si, Li₂Al₂ at 1.5 Å, Si₂ at 3.0 Å, which ranks 0.23 J/m² behind: valence offset −0.71 eV, conduction offset +0.45 eV, dipole −0.75 eV and work of separation 1.58 J/m², with a bare ionisation energy of 5.00 eV for LiAlSi and N–Si nearest across (its joined cell's furthest atom, of Li, moved 0.25 Å; less sure, for a field in a slab, next to no gap in the joined cell and states deep in a bare slab's gap)"], "bonding": "shortest distance across 1.86 Å (N–Al, the film's atom first); contacts within 1.17 times their covalent radii and 0.7 Å of both atoms' shortest: N–Al 2.9 per nm² at 1.86 Å, N–Li 2.9 per nm² at 1.88 Å, Cr–Si 5.7 per nm² at 2.92 Å", "magnetism": ["bulk CrN is antiferromagnetic, with 2.8 µB on Cr, which came lowest from 3 collinear starts in VASP's r²SCAN before it was relaxed, by 23 meV for each magnetic atom; longer and non-collinear orders weren't tried, and the real crystal's may differ", "in our DFT code's spheres, which differ from VASP's, its magnetic atoms nearest the interface have 2.3 to 2.4 µB on Cr, against 2.3 µB on Cr at the bare face; inside the slab they have 2.4 µB on Cr", "CrN's cells are counted as magnetic ones, and its slab's moments needn't cancel", "with spins started as in the bulk, the joined cell has 0.2 µB, and its parts 0.0"], "moments_of_the_structures_atoms_bohr_magnetons": [0.0, 0.0, 0.0, 0.0, 0.0, 0.0, 0.0, 0.0, 0.0, 0.0, 0.0, 0.0, 0.0, -0.0, 0.0, 0.0, 0.0, -0.0, 0.0, -0.0, 0.0, 0.0, 0.0, -0.0, 0.0, -0.0, -0.0, -0.0, 0.0, -0.0, 0.0, -0.0, 0.0, -0.0, 0.0, -0.0, 0.0, 0.0, -0.0, -0.0, 0.0, 0.0, 0.0, 0.0, 0.02, -0.02, 0.0, 0.0, 2.42, 0.0, -2.42, -0.0, 2.35, 0.04, -2.35, -0.04, 2.36, -0.0, -2.36, 0.0, 2.36, -0.0, -2.36, 0.0, 2.36, 0.0, -2.36, -0.0, 2.36, -0.0, -2.36, -0.0, 2.36, -0.0, -2.36, -0.0, 2.36, -0.0, -2.35, -0.0, 2.37, -0.0, -2.34, 0.01, 2.3, -0.04, -2.33, 0.01, 2.41, 0.0, -2.27, -0.01, 2.42, -0.0, -2.42, -0.0, 2.35, 0.04, -2.35, -0.04, 2.36, -0.0, -2.36, 0.0, 2.36, -0.0, -2.36, 0.0, 2.36, 0.0, -2.36, -0.0, 2.36, 0.0, -2.36, 0.0, 2.36, 0.0, -2.36, -0.0, 2.35, 0.0, -2.36, 0.0, 2.35, -0.0, -2.37, -0.0, 2.31, -0.01, -2.29, 0.04, 2.36, 0.0, -2.41, -0.01], "structure": {"cell_A": [[4.178, 4.178, 0.0], [-4.178, 4.178, 0.0], [0.0, 0.0, 60.48]], "symbols": "Li Al Si Si Li Al Li Al Si Si Li Al Li Al Si Si Li Al Li Al Si Si Li Al Li Al Si Si Li Al Li Al Si Si Li Al Li Al Si Si Li Al Li Al Si Si Li Al Cr N Cr N Cr N Cr N Cr N Cr N Cr N Cr N Cr N Cr N Cr N Cr N Cr N Cr N Cr N Cr N Cr N Cr N Cr N Cr N Cr N Cr N Cr N Cr N Cr N Cr N Cr N Cr N Cr N Cr N Cr N Cr N Cr N Cr N Cr N Cr N Cr N Cr N Cr N Cr N Cr N Cr N Cr N Cr N", "substrate_atoms": 48, "positions_from_the_learned_potential_A": [[-2.07, 4.33, 7.73], [2.09, 5.16, 7.93], [-0.02, 6.25, 8.37], [0.03, 2.07, 8.36], [2.09, 2.11, 9.83], [-0.0, 4.2, 9.92], [-2.09, 2.19, 10.12], [0.0, 0.02, 9.92], [-2.09, 4.22, 11.46], [2.09, 4.14, 11.44], [-0.0, 0.0, 12.9], [-2.09, 2.09, 12.9], [-0.0, 4.18, 12.9], [2.09, 2.09, 12.9], [0.0, 6.27, 14.38], [0.0, 2.09, 14.38], [2.09, 2.09, 15.86], [0.0, 4.18, 15.86], [-2.09, 2.09, 15.86], [0.0, 0.0, 15.86], [-2.09, 4.18, 17.33], [2.09, 4.18, 17.33], [0.0, 0.0, 18.81], [-2.09, 2.09, 18.81], [0.0, 4.18, 18.81], [2.09, 2.09, 18.81], [0.0, 6.27, 20.29], [0.0, 2.09, 20.29], [2.09, 2.09, 21.76], [-0.0, 4.18, 21.76], [-2.09, 2.09, 21.76], [-0.0, 0.0, 21.76], [-2.09, 4.18, 23.24], [2.09, 4.18, 23.24], [-4.18, 4.18, 24.72], [-2.09, 2.09, 24.72], [0.0, 4.18, 24.72], [2.09, 2.09, 24.72], [0.02, 6.27, 26.16], [-0.02, 2.09, 26.16], [2.09, 2.1, 27.57], [-0.0, 4.18, 27.71], [-2.09, 2.1, 27.66], [-0.0, 0.01, 27.7], [-2.09, 4.2, 29.1], [2.09, 4.19, 29.1], [2.07, 6.28, 30.3], [2.09, 2.1, 30.22], [-1.35, 4.95, 52.75], [0.74, 0.77, 52.75], [0.74, 7.04, 52.75], [2.83, 2.86, 52.75], [0.67, 0.69, 50.7], [0.67, 6.96, 50.7], [2.76, 2.78, 50.7], [-1.42, 4.87, 50.7], [0.59, 6.88, 48.64], [2.68, 2.71, 48.64], [-1.5, 4.8, 48.64], [0.59, 0.62, 48.64], [2.6, 2.63, 46.58], [-1.57, 4.72, 46.58], [0.51, 0.54, 46.58], [0.51, 6.81, 46.58], [-1.65, 4.64, 44.53], [0.44, 0.47, 44.53], [0.44, 6.73, 44.53], [2.53, 2.56, 44.53], [0.36, 0.39, 42.47], [0.36, 6.66, 42.47], [2.45, 2.48, 42.47], [-1.73, 4.57, 42.47], [0.29, 6.58, 40.42], [2.38, 2.4, 40.42], [-1.8, 4.49, 40.42], [0.29, 0.31, 40.42], [2.3, 2.33, 38.36], [-1.88, 4.42, 38.36], [0.21, 0.24, 38.36], [0.21, 6.51, 38.36], [-1.95, 4.34, 36.3], [0.14, 0.16, 36.3], [0.14, 6.43, 36.3], [2.23, 2.25, 36.3], [0.06, 0.09, 34.25], [0.06, 6.36, 34.25], [2.15, 2.18, 34.25], [-2.03, 4.27, 34.25], [2.07, 4.19, 32.19], [2.07, 2.1, 32.19], [-0.01, 2.1, 32.19], [4.16, 4.19, 32.19], [0.74, 2.86, 52.75], [-1.35, 2.86, 52.75], [2.83, 4.95, 52.75], [0.74, 4.95, 52.75], [-1.42, 2.78, 50.7], [2.76, 4.87, 50.7], [0.67, 4.87, 50.7], [0.67, 2.78, 50.7], [2.68, 4.8, 48.64], [0.59, 4.8, 48.64], [0.59, 2.71, 48.64], [-1.5, 2.71, 48.64], [0.51, 4.72, 46.58], [0.51, 2.63, 46.58], [-1.57, 2.63, 46.58], [2.6, 4.72, 46.58], [0.44, 2.56, 44.53], [-1.65, 2.56, 44.53], [2.53, 4.64, 44.53], [0.44, 4.64, 44.53], [-1.73, 2.48, 42.47], [2.45, 4.57, 42.47], [0.36, 4.57, 42.47], [0.36, 2.48, 42.47], [2.38, 4.49, 40.42], [0.29, 4.49, 40.42], [0.29, 2.4, 40.42], [-1.8, 2.4, 40.42], [0.21, 4.42, 38.36], [0.21, 2.33, 38.36], [-1.88, 2.33, 38.36], [2.3, 4.42, 38.36], [0.14, 2.25, 36.3], [-1.95, 2.25, 36.3], [2.23, 4.34, 36.3], [0.14, 4.34, 36.3], [-2.03, 2.18, 34.25], [2.15, 4.27, 34.25], [0.06, 4.27, 34.25], [0.06, 2.18, 34.25], [-0.01, 6.28, 32.19], [-0.01, 4.19, 32.19], [-2.1, 4.19, 32.19], [2.07, 6.28, 32.19]], "relaxed_positions_A": [[-2.07, 4.33, 7.73], [2.09, 5.16, 7.93], [-0.02, 6.25, 8.37], [0.03, 2.07, 8.36], [2.09, 2.11, 9.83], [-0.0, 4.2, 9.92], [-2.09, 2.19, 10.12], [0.0, 0.02, 9.92], [-2.09, 4.22, 11.46], [2.09, 4.14, 11.44], [0.0, 0.0, 12.9], [-2.09, 2.09, 12.9], [0.0, 4.18, 12.9], [2.09, 2.09, 12.9], [0.0, 6.27, 14.38], [0.0, 2.09, 14.38], [2.09, 2.09, 15.86], [0.0, 4.18, 15.86], [-2.09, 2.09, 15.86], [0.0, 0.0, 15.86], [-2.09, 4.18, 17.33], [2.09, 4.18, 17.33], [0.0, 0.0, 18.81], [-2.09, 2.09, 18.81], [0.0, 4.18, 18.81], [2.09, 2.09, 18.81], [0.0, 6.27, 20.29], [0.0, 2.09, 20.29], [2.09, 2.09, 21.76], [0.0, 4.18, 21.76], [-2.09, 2.09, 21.76], [0.0, 0.0, 21.76], [-2.09, 4.18, 23.24], [2.09, 4.18, 23.24], [-4.18, 4.18, 24.72], [-2.09, 2.09, 24.72], [0.0, 4.18, 24.72], [2.09, 2.09, 24.72], [0.01, 6.27, 26.19], [-0.01, 2.09, 26.19], [2.08, 2.1, 27.6], [0.0, 4.18, 27.74], [-2.08, 2.1, 27.66], [0.0, 0.01, 27.74], [-2.09, 4.18, 29.16], [2.09, 4.19, 29.15], [2.03, 6.28, 30.31], [2.17, 2.1, 30.23], [-1.36, 4.94, 52.73], [0.73, 0.76, 52.73], [0.73, 7.03, 52.73], [2.82, 2.85, 52.73], [0.66, 0.68, 50.67], [0.66, 6.95, 50.67], [2.75, 2.77, 50.67], [-1.43, 4.86, 50.67], [0.58, 6.87, 48.62], [2.67, 2.7, 48.62], [-1.51, 4.79, 48.62], [0.58, 0.61, 48.62], [2.6, 2.62, 46.56], [-1.58, 4.71, 46.56], [0.51, 0.53, 46.56], [0.51, 6.8, 46.56], [-1.66, 4.63, 44.5], [0.43, 0.46, 44.5], [0.43, 6.72, 44.5], [2.52, 2.54, 44.5], [0.36, 0.38, 42.45], [0.36, 6.65, 42.45], [2.44, 2.47, 42.45], [-1.73, 4.56, 42.45], [0.28, 6.57, 40.39], [2.37, 2.39, 40.39], [-1.81, 4.48, 40.39], [0.28, 0.3, 40.39], [2.29, 2.32, 38.34], [-1.89, 4.41, 38.34], [0.2, 0.23, 38.34], [0.2, 6.5, 38.34], [-1.96, 4.33, 36.26], [0.13, 0.16, 36.29], [0.13, 6.42, 36.29], [2.22, 2.25, 36.26], [0.05, 0.07, 34.2], [0.07, 6.36, 34.21], [2.14, 2.17, 34.2], [-2.03, 4.26, 34.19], [2.09, 4.23, 32.07], [2.08, 2.1, 32.09], [-0.05, 2.08, 32.25], [4.17, 4.19, 32.19], [0.73, 2.85, 52.73], [-1.36, 2.85, 52.73], [2.82, 4.94, 52.73], [0.73, 4.94, 52.73], [-1.43, 2.77, 50.67], [2.75, 4.86, 50.67], [0.66, 4.86, 50.67], [0.66, 2.77, 50.67], [2.67, 4.79, 48.62], [0.58, 4.79, 48.62], [0.58, 2.7, 48.62], [-1.51, 2.7, 48.62], [0.51, 4.71, 46.56], [0.51, 2.62, 46.56], [-1.58, 2.62, 46.56], [2.6, 4.71, 46.56], [0.43, 2.54, 44.5], [-1.66, 2.54, 44.5], [2.52, 4.63, 44.5], [0.43, 4.63, 44.5], [-1.73, 2.47, 42.45], [2.44, 4.56, 42.45], [0.36, 4.56, 42.45], [0.36, 2.47, 42.45], [2.37, 4.48, 40.39], [0.28, 4.48, 40.39], [0.28, 2.39, 40.39], [-1.81, 2.39, 40.39], [0.2, 4.41, 38.34], [0.2, 2.32, 38.34], [-1.89, 2.32, 38.34], [2.29, 4.41, 38.34], [0.13, 2.24, 36.29], [-1.96, 2.25, 36.28], [2.22, 4.33, 36.26], [0.13, 4.33, 36.29], [-2.04, 2.16, 34.22], [2.15, 4.26, 34.19], [0.05, 4.25, 34.19], [0.08, 2.18, 34.19], [0.02, 6.28, 32.24], [-0.01, 4.18, 32.19], [-2.11, 4.15, 32.07], [2.08, 6.28, 32.19]], "largest_force_eV_per_A": 0.038}, "notes_on_the_results": {"warnings": ["Alone, the slab of LiAlSi has states deep in its gap, as a face that isn't fully reconstructed does. Its bare levels, the dipole and the work may therefore be far from a real surface's, and so may the line-up where the crystals hardly bond.", "In r²SCAN's narrower gaps the two crystals' bands overlap, so charge that passes between them may make the offsets too small.", "The joined cell has rearranged, moving an atom of Li in LiAlSi by 2.9 Å, and another search could end elsewhere.", "Alone, the slab of LiAlSi has rearranged, moving an atom of Li by 2.2 Å. Its bare levels are that slab's, and the work is measured against it."]}, "run_times": ["structure search with the learned potential PET-MAD and D3 (136 atoms): 271 s on 16 vCPUs (AMD EPYC).", "r²SCAN+rVV10 potentials and edges of a bulk crystal in our DFT code, 2 runs (3 to 4 atoms): 5 to 9 s each on 16 vCPUs (AMD EPYC, Intel Xeon).", "HSE06 band edges of a bulk crystal in our DFT code, 2 runs (3 to 4 atoms): 5 to 26 s each on 16 vCPUs (AMD EPYC, Intel Xeon).", "r²SCAN+rVV10 relaxation of a slab in our DFT code, 5 runs (48 to 136 atoms): 67 to 1,801 s each on 16 vCPUs (AMD EPYC, Intel Xeon).", "r²SCAN+rVV10 single point of a slab in our DFT code, 5 runs (48 to 136 atoms): 19 to 606 s each on 16 vCPUs (AMD EPYC, Intel Xeon)."]}